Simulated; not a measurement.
{"series": "Ordered monolayers: R–NH₂ → RNH₂*; bare Ru(0001); 4.54 molecules per nm²", "what_changes": "the tail", "about": "These values are gathered from the members' own records, and the series may have further members that aren't given here. A pair of members is compared in the methods that have both. The methods disagree on it if two put it in opposite orders, each by more than any stated margin, and it's otherwise too close to tell if one is within that margin. Signs are counted likewise. A percentage is null where the mean size is within the margin. Agreement between methods doesn't show that they're right.", "quantities": [{"quantity": "the energy of the equation, per molecule, in eV", "methods_and_checks": ["Plane-wave PAW DFT in VASP 6.6.1, at 0 K with no vibrations. rev-vdW-DF2 relaxed the structures, and r²SCAN+rVV10, optB88-vdW and BEEF-vdW are single points on those. These calculations missed our marks against measured monolayers, as their changes of work function are off by 69 to 87%, mostly too negative, and their energies are unchecked. A second, harder search of 55 random layers found a packing over 0.1 eV lower for 3 of them, by up to 0.3 eV (16%). It moved their changes of work function, which depend strongly on the packing, by about 0.14 eV (12%) on average, and by up to 1.6 eV."], "members": [{"member": "R = butyl", "rev-vdW-DF2": -1.3, "r²SCAN+rVV10": -1.38, "optB88-vdW": -1.39, "BEEF-vdW": -0.89}, {"member": "R = phenyl", "note": "Not every molecule has a bond to the face, going by distances. A ring has leant over, and binds the metal through its own carbons, so its values are unlike an upright layer's, which in BEEF-vdW is often the lower.", "rev-vdW-DF2": -1.57, "r²SCAN+rVV10": -1.73, "optB88-vdW": -1.52, "BEEF-vdW": -0.85}, {"member": "R = dodecyl", "rev-vdW-DF2": -1.98, "r²SCAN+rVV10": -2.12, "optB88-vdW": -2.37, "BEEF-vdW": -1.32}, {"member": "R = octadecyl", "rev-vdW-DF2": -2.46, "r²SCAN+rVV10": -2.61, "optB88-vdW": -3.06, "BEEF-vdW": -1.66}], "agreement": {"margin": 0.1, "all methods": {"on_each_member's_sign": {"agree": 4, "disagree": 0}, "on_each_pair's_order": {"agree": 5, "disagree": 0, "too_close_to_tell": 1}}, "r²SCAN+rVV10 against rev-vdW-DF2": {"on_each_member's_sign": {"agree": 4, "disagree": 0}, "on_each_pair's_order": {"agree": 6, "disagree": 0}, "mean_difference": -0.132, "mean_absolute_difference_as_percent_of_the_mean_size": 7.3, "mean_absolute_difference_in_changes_between_members_as_percent_of_their_mean_size": 6.4}, "optB88-vdW against rev-vdW-DF2": {"on_each_member's_sign": {"agree": 4, "disagree": 0}, "on_each_pair's_order": {"agree": 6, "disagree": 0}, "mean_difference": -0.258, "mean_absolute_difference_as_percent_of_the_mean_size": 15.5, "mean_absolute_difference_in_changes_between_members_as_percent_of_their_mean_size": 57.8}, "BEEF-vdW against rev-vdW-DF2": {"on_each_member's_sign": {"agree": 4, "disagree": 0}, "on_each_pair's_order": {"agree": 5, "disagree": 0, "too_close_to_tell": 1}, "mean_difference": 0.647, "mean_absolute_difference_as_percent_of_the_mean_size": 35.4, "mean_absolute_difference_in_changes_between_members_as_percent_of_their_mean_size": 31.6}}}, {"quantity": "the change of work function, in eV", "methods_and_checks": ["Plane-wave PAW DFT in VASP 6.6.1, at 0 K with no vibrations. rev-vdW-DF2 relaxed the structures, and r²SCAN+rVV10, optB88-vdW and BEEF-vdW are single points on those. These calculations missed our marks against measured monolayers, as their changes of work function are off by 69 to 87%, mostly too negative, and their energies are unchecked. A second, harder search of 55 random layers found a packing over 0.1 eV lower for 3 of them, by up to 0.3 eV (16%). It moved their changes of work function, which depend strongly on the packing, by about 0.14 eV (12%) on average, and by up to 1.6 eV."], "members": [{"member": "R = butyl", "rev-vdW-DF2": -2.93, "r²SCAN+rVV10": -3.01, "optB88-vdW": -2.92, "BEEF-vdW": -2.82}, {"member": "R = phenyl", "note": "Not every molecule has a bond to the face, going by distances. A ring has leant over, and binds the metal through its own carbons, so its values are unlike an upright layer's, which in BEEF-vdW is often the lower.", "rev-vdW-DF2": -2.76, "r²SCAN+rVV10": -2.82, "optB88-vdW": -2.73, "BEEF-vdW": -2.61}, {"member": "R = dodecyl", "rev-vdW-DF2": -2.85, "r²SCAN+rVV10": -2.91, "optB88-vdW": -2.85, "BEEF-vdW": -2.78}, {"member": "R = octadecyl", "rev-vdW-DF2": -3.03, "r²SCAN+rVV10": -3.09, "optB88-vdW": -3.02, "BEEF-vdW": -2.94}], "agreement": {"margin": 0.3, "all methods": {"on_each_member's_sign": {"agree": 4, "disagree": 0}, "on_each_pair's_order": {"agree": 0, "disagree": 0, "too_close_to_tell": 6}}, "r²SCAN+rVV10 against rev-vdW-DF2": {"on_each_member's_sign": {"agree": 4, "disagree": 0}, "on_each_pair's_order": {"agree": 0, "disagree": 0, "too_close_to_tell": 6}, "mean_difference": -0.065, "mean_absolute_difference_as_percent_of_the_mean_size": 2.2, "mean_absolute_difference_in_changes_between_members_as_percent_of_their_mean_size": null}, "optB88-vdW against rev-vdW-DF2": {"on_each_member's_sign": {"agree": 4, "disagree": 0}, "on_each_pair's_order": {"agree": 0, "disagree": 0, "too_close_to_tell": 6}, "mean_difference": 0.0125, "mean_absolute_difference_as_percent_of_the_mean_size": 0.4, "mean_absolute_difference_in_changes_between_members_as_percent_of_their_mean_size": null}, "BEEF-vdW against rev-vdW-DF2": {"on_each_member's_sign": {"agree": 4, "disagree": 0}, "on_each_pair's_order": {"agree": 0, "disagree": 0, "too_close_to_tell": 6}, "mean_difference": 0.105, "mean_absolute_difference_as_percent_of_the_mean_size": 3.6, "mean_absolute_difference_in_changes_between_members_as_percent_of_their_mean_size": null}}}]}